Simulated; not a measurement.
{"formula": "KNd(NH2)4", "space_group": "C2/c", "property": "band gap", "method": {"name": "HSE06, without phonons or spin–orbit coupling", "program": "our DFT code", "known_error": "In our tests on crystals other than halides to which it gave 4 to 6 eV, HSE06 missed 14 measured band gaps by 0.4 eV on average, nearly always too narrow, and 28 edges of absorption by as much, either way."}, "notes": ["Real 4f levels can lie within the gap, and absorb light below it.", "Coordinates of k are in the reciprocal axes of the conventional cell.", "The remaining notes are on the crystal's structure and ground state.", "Nd is calculated as trivalent, with its 4f electrons held in the core, so their moment and levels are left out. Its PAW file is pslibrary's, regenerated with an added f projector that was set by agreement with VASP."], "structure": {"cell": {"a": 7.38, "b": 16.888, "c": 6.1, "beta": 120.84}, "sites": [["K", "4e", 0, 0.1935, 0.25], ["Nd", "4e", 0, 0.4302, 0.25], ["N", "8f", 0.2195, 0.3297, 0.2071], ["N", "8f", 0.2199, 0.4521, 0.7201], ["H", "8f", 0.1334, 0.0232, 0.1971], ["H", "8f", 0.131, 0.1576, 0.7505], ["H", "8f", 0.1564, 0.3023, 0.0339], ["H", "8f", 0.223, 0.4164, 0.8573]], "relaxed_in": "r²SCAN", "starting_structure": "a guess, made by putting other elements into another crystal's structure, and relaxing or resizing it with learned potentials"}, "values": {"band_gap_eV": 4.11, "gap_type": "indirect", "valence_top_at": "zone-boundary point k = (0, 1, 0)", "conduction_bottom_at": "Γ", "least_direct_gap_eV": 4.2, "least_direct_gap_at": "Γ"}, "ground_state": {"method": "r²SCAN", "program": "our DFT code", "energy_above_hull_meV_per_atom": 0, "band_gap_eV": 3.19, "magnetic_order_without_4f_moments": "none"}, "run_times": {"this_property": ["Our DFT code, HSE06 single point with band energies (28 atoms, 20 k-points, bands at 4 k-points): 1.9 min on 16 vCPUs (Intel Xeon)."]}}